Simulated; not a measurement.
{"series": "Core-level shifts of the host's atoms around a guest on a site of Zr next to La on a site of Zr in monoclinic ZrO₂", "what_changes": "the guest and the charge, and with them at times the shape or the kind of site", "about": "These values are gathered from the members' own records, and the series may have further members that aren't given here. A pair of members is compared in the methods that have both. The methods disagree on it if two put it in opposite orders, each by more than any stated margin, and it's otherwise too close to tell if one is within that margin. Signs are counted likewise. A percentage is null where the mean size is within the margin. Agreement between methods doesn't show that they're right.", "quantities": [{"quantity": "the O 1s shift of any O that is bonded to H, or else of the defect's own O, or else of the one whose bonds it changes most, or if our count of bonds finds none, of the one within 5.5 Å that has the largest initial-state shift, against its own site in the perfect crystal (or, if it's on none, the mean of the sites), in eV", "methods_and_checks": ["Each is a ΔSCF shift in VASP, with a whole core hole, on r²SCAN's structure in a cell of 144 sites, and is positive for a higher binding energy. A small v is a vacancy. This method missed its lab check: r²SCAN's shifts of hosts' atoms were a mean 56% off those measured for the same bonds at surfaces, at interfaces and in films, mostly too large at charged defects and too small at neutral ones, and its shifts of guests were 89% off. That of Si–H in silicon had the wrong sign, and no metal's line was checked."], "members": [{"member": "Al_Zr–La_Zr(-2)", "note": "The O is on or near a site of its own, 1.8 Å from the nearest part of the defect, and has 1 Al at 1.84 Å, 1 Zr at 2.07 Å and 1 La at 2.32 Å.", "r²SCAN": -0.89, "HSE06": -0.93, "PBEsol": -0.86}, {"member": "Ga_Zr–La_Zr(-2)", "note": "The O is on or near a site of its own, 1.9 Å from the nearest part of the defect, and has 1 Ga at 1.89 Å, 1 Zr at 2.06 Å and 1 La at 2.30 Å.", "r²SCAN": -0.78, "HSE06": -0.82, "PBEsol": -0.74}, {"member": "Ge_Zr–La_Zr(-1)", "note": "The O is on or near a site of its own, 1.8 Å from the nearest part of the defect, and has 1 Ge at 1.83 Å, 1 Zr at 2.14 Å and 1 La at 2.34 Å.", "r²SCAN": -0.22, "HSE06": -0.22, "PBEsol": -0.21}, {"member": "Hf_Zr–La_Zr(-1)", "note": "The O is on or near a site of its own, 2.1 Å from the nearest part of the defect, and has 2 Zr at 2.13 to 2.20 Å, 1 Hf at 2.14 Å and 1 La at 2.33 Å.", "r²SCAN": -0.25, "HSE06": -0.27, "PBEsol": -0.23}], "agreement": {"margin": 0.1, "all methods": {"on_each_member's_sign": {"agree": 4, "disagree": 0}, "on_each_pair's_order": {"agree": 5, "disagree": 0, "too_close_to_tell": 1}}, "HSE06 against r²SCAN": {"on_each_member's_sign": {"agree": 4, "disagree": 0}, "on_each_pair's_order": {"agree": 5, "disagree": 0, "too_close_to_tell": 1}, "mean_difference": -0.025, "mean_absolute_difference_as_percent_of_the_mean_size": 4.7, "mean_absolute_difference_in_changes_between_members_as_percent_of_their_mean_size": 5.5}, "PBEsol against r²SCAN": {"on_each_member's_sign": {"agree": 4, "disagree": 0}, "on_each_pair's_order": {"agree": 5, "disagree": 0, "too_close_to_tell": 1}, "mean_difference": 0.025, "mean_absolute_difference_as_percent_of_the_mean_size": 4.7, "mean_absolute_difference_in_changes_between_members_as_percent_of_their_mean_size": 3.9}}}]}